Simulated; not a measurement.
{"formula": "CaYPt2P2", "space_group": "P-3m1", "property": "plasma frequency and Fermi velocity", "method": {"name": "r²SCAN", "program": "The DFT code and BoltzTraP2 26.3.1", "known_error": "In our tests on 28 metals, its plasma frequencies missed the measured ones by 13% in the median and were mostly too high, most of all in the magnets Fe and FeSn, at 1.7 and 2.6 times the measured."}, "notes": ["BoltzTraP2 interpolated the bands from 572 irreducible k-points. The sums over the Fermi surface are at 300 K, without spin–orbit coupling. The plasma frequency is Drude's, unscreened. All electrons are taken to have one mean free path λ, which isn't calculated. Correlations that make electrons heavier are left out."], "structure": {"cell": {"a": 4.081, "c": 8.098}, "sites": [["Ca", "1a", 0, 0, 0], ["Y", "1b", 0, 0, 0.5], ["Pt", "2d", "1/3", "2/3", 0.2605], ["P", "2d", "1/3", "2/3", 0.7453]], "relaxed_in": "r²SCAN", "starting_structure": "a guess, made by putting other elements into a structure that a learned potential had relaxed, and scaling its cell"}, "values": {"plasma_frequency_eV": 4.18, "rms_fermi_velocity_1e5_m_per_s": 8.68, "resistivity_times_mean_free_path_1e-16_ohm_m2": 24.8, "lowest_plasma_frequency_eV": 0.71, "highest_plasma_frequency_eV": 5.1, "resistivity_times_mean_free_path_along_best_axis_1e-16_ohm_m2": 16.7, "resistivity_times_mean_free_path_along_worst_axis_1e-16_ohm_m2": 881}, "ground_state": {"method": "r²SCAN", "program": "dft", "energy_above_hull_meV_per_atom": 1, "magnetic_order": "none"}, "notes_on_the_results": {"notes": ["The plasma frequency is 5.10 eV in the ab plane and 0.71 along c, with a root mean square of 4.18. On their own k-mesh, these sums have 0.17 states per eV and atom at the Fermi level.", "The resistivity times λ is 16.7 × 10⁻¹⁶ Ω m² in the ab plane and 881 along c, with a harmonic mean of 24.8."]}, "run_times": {"this_property": ["r²SCAN single point with band energies, 2 runs (6 atoms, 450 k-points): 15 s (bands at 98 k-points) and 19 s (bands at 202 k-points) on 4 vCPUs (AMD EPYC).", "r²SCAN single point with band energies, 3 runs (6 atoms, 450 k-points): from 8 s (bands at 320 k-points) to 12 s (bands at 572 k-points) on 16 vCPUs (AMD EPYC), summing to 30 s.", "BoltzTraP2, band interpolation and Boltzmann transport, 3 runs (6 atoms, 5 bands): from 9 s (572 irreducible k-points) to 10 s (202 irreducible k-points) on 4 vCPUs (AMD EPYC), summing to 29 s.", "Together these used 12 vCPU-minutes."]}}